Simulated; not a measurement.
{"reaction": "NbHCp2 + CH3OH → NbH2(CH3O)Cp2", "what": "Oxidative addition in the gas: the metal inserts into the O–H bond of CH3OH.", "abbreviations": {"Cp": "cyclopentadienyl, C5H5"}, "about": "One reaction of two uncharged molecules in the gas. The first is a precursor for atomic layer or chemical vapour deposition, a fragment of one or the product of its earlier exchanges, and the other a co-reactant, etchant, by-product or radical that it may meet. Such reactions run where doses overlap, and are only analogues of those on a surface. The reaction was listed by rule, so the same pair may react faster in another way, and its molecules may never have been made. Each is taken as a monomer, though some, such as BH3 and many of Al's, dimerise. Formulas show which atoms are joined, and no multiple bonds.", "method": {"program": "PySCF 2.15.1, in Gaussian basis sets with density fitting. Elements beyond Kr have scalar-relativistic core potentials, and lighter ones no relativity.", "search": "The learned potential OrbMol-v2 searched each molecule's shapes, conformers and spins. It sought the path from random guesses with the bonds half made, and by drawing the free molecules together, and followed each saddle down on both sides. Isomers of one complex are taken to interconvert freely.", "structures": "The lowest few forms of each molecule and the lowest path's saddles were relaxed in ωB97X-D3(BJ), in def2-TZVP with def2-SVP on C and H. So were that path's intermediates, and the reactants' complex and the deepest one where the potential binds them by over 34 kJ/mol, in one whole spin. That functional also gave the harmonic vibrations (by finite differences), the dipoles, the Mayer bond orders and the Hirshfeld charges, whose free atoms are spherical, spin-restricted Hartree–Fock ones.", "energies": "Single points on those structures in def2-TZVPD, with no counterpoise correction. ωB97M-V is the main method, and each molecule has the spin that is lowest in it. Open shells are unrestricted, and so is a singlet saddle, pair's complex or molecule with a partly filled d shell, where ωB97X-D3(BJ) finds that lower. Those states were tested for stability only in that functional, from which the others start. The d⁰ molecules of Cr, Ru and Os were tested too, unless a doubt says otherwise, but are taken as open shells only where all four functionals prefer that by 8 kJ/mol or more, since exact exchange favours it. Other singlet molecules are restricted and untested. r²SCAN has no exact exchange, and usually puts barriers too low. Spin–orbit coupling is left out, but for the levels of free O, OH and halogen atoms, which are from separate first-order PBE0 runs in our DFT code.", "thermal_terms": "Ideal gases at 1 bar, of rigid rotors with unscaled harmonic vibrations, each in one conformer. The entropy of modes under about 100 cm⁻¹ is damped by Grimme's formula. All the methods share these terms.", "rates": "Transition-state theory from the free reactants over each saddle, with Eckart's tunnelling. That is in series with their meeting, as hard spheres 5 Å across, and with the products' parting, by detailed balance with such a meeting (or for a single product, with its falling apart at kT/h). They're forward rates, in the limit of high pressure, with any complex in a steady state. An error of 10 kJ/mol changes one eightfold at 300 °C. The shared entropies' error can be tenfold too, and isn't in the spread."}, "known_errors": ["Against measurements on small molecules, ωB97M-V missed three of our five marks. Its reaction enthalpies are off by 7 kJ/mol on average (8%) in 27 cases with no transition metal, which passed, and by 20 (24%) in 14 with one, which missed. Its 16 rates of abstraction are off threefold on average, which passed. Its 12 other rates are off twentyfold, and their changes between like cases by 106%, which missed. The worst are its only two of transition metals: Ti(NMe2)4 with NH3 is ten million times too slow, for no known reason, and Fe(CO)4 with H2, which changes spin, 20,000 times too fast. Its 20 activation energies are off by 7 kJ/mol (42%), which missed. In that order CCSD(T), which lacks that Ti case, is off by 6%, 16%, elevenfold, eightfold and 21%. Four more cases have no calculated rate. Nearly all the rates are of silanes and germanes, and none is of Mo, W, Ru, Rh or Ir, nor of an exchange between centres, a silylation, an addition to an oxo or a transfer of O.", "In 47 random cases with a rate, most of them small, a separate search from other random starts gave one over ten times higher in 1 (2%), by 300,000 times, and over ten times lower in 2.", "DFT refines only the potential's lowest saddle for a stage, unless that fails. "], "molecules": {"NbHCp2": {"spin": "triplet", "other_spins_over_it_kJ_mol": {"singlet, as one determinant that mixes spins (⟨S²⟩ is 1.00 in ωB97M-V), so the pure spin's gap can be twice this": {"ωB97M-V": 26.4, "PW6B95-D3(BJ)": 23.9, "PBE0-D3(BJ)": 23.8, "r²SCAN-D4": 21.6}}, "charges_e": ["Nb +0.39"], "dipole_D": 1.77, "symmetry_number": 2}, "CH3OH": {"spin": "singlet", "reacting_bonds": ["O–H 0.96 Å, order 0.98"], "charges_e": ["O -0.26"], "dipole_D": 1.78, "symmetry_number": 1}, "NbH2(CH3O)Cp2": {"spin": "singlet", "reacting_bonds": ["Nb–O 2.03 Å, order 0.82", "Nb–H 1.70 Å, order 0.83"], "charges_e": ["Nb +0.56"], "dipole_D": 2.58, "symmetry_number": 1}}, "the_parted_bond_in_the_product": "O–H 3.42 Å, order 0.00", "reaction_enthalpy_at_298_K_kJ_mol": {"ωB97M-V": -83.3, "PW6B95-D3(BJ)": -94.3, "PBE0-D3(BJ)": -85.7, "r²SCAN-D4": -107.1, "range": "23.8 kJ/mol, 26% of their mean size", "signs": "agree"}, "of_which_zero_point_kJ_mol": 3.9, "reaction_entropy_at_298_K_J_mol_K": -181.6, "ωB97M-V_reaction_free_energy_at_1_bar_kJ_mol": {"100 °C": -15.2, "200 °C": 3.3, "300 °C": 21.7, "400 °C": 40.0}, "paths": [{"whole_spin": "singlet", "tries": 208, "path": "The lowest found. A lower one may exist.", "stages": [{"saddle_between": "the reactants' complex and the product, by descents on the potential, whose saddle is like this one", "imaginary_mode_cm-1": "1308i", "enthalpy_over_the_free_reactants_at_298_K_kJ_mol": {"ωB97M-V": 27.1, "PW6B95-D3(BJ)": 12.3, "PBE0-D3(BJ)": 18.0, "r²SCAN-D4": -0.6, "range": "27.7 kJ/mol, 191% of their mean size", "signs": "too near zero to tell"}, "of_which_zero_point_kJ_mol": -1.6, "entropy_at_298_K_J_mol_K": -186.3, "parting": ["O–H 1.34 Å, order 0.30"], "forming": ["Nb–O 2.23 Å, order 0.42", "Nb–H 1.77 Å, order 0.55"], "charge_on_the_first_reactants_atoms_e": 0.2, "structure_Å": "Nb 0.00 0.00 0.00; C 0.78 1.11 1.98; H 0.78 0.54 2.91; C -0.32 1.84 1.45; H -1.26 2.05 1.96; C 0.08 2.32 0.17; H -0.51 2.96 -0.48; C 1.42 1.89 -0.08; H 2.02 2.11 -0.96; C 1.85 1.14 1.05; H 2.82 0.67 1.18; C -1.26 0.56 -1.86; H -1.68 1.56 -1.99; C -1.92 -0.55 -1.24; H -2.94 -0.57 -0.86; C -1.02 -1.66 -1.36; H -1.20 -2.66 -0.97; C 0.14 -1.25 -2.06; H 0.99 -1.88 -2.30; C 0.00 0.12 -2.37; H 0.73 0.73 -2.90; H 1.36 -1.11 0.09; C -0.83 -2.66 1.65; H -0.88 -3.07 2.67; H -1.78 -2.93 1.15; H 0.00 -3.16 1.11; O -0.64 -1.28 1.72; H -1.38 -0.38 1.04"}]}, {"whole_spin": "triplet", "tries": 276, "path": "The lowest found, which DFT didn't confirm whole, so it has no rate. A lower one may exist.", "stages": [{"no_saddle_in_DFT": "The potential has one between the reactants' complex and the product. DFT converged no saddle from it.", "electronic_energy_of_the_potentials_saddle_over_the_free_reactants_kJ_mol": {"ωB97M-V": 222.4, "PW6B95-D3(BJ)": 204.9, "PBE0-D3(BJ)": 215.3, "r²SCAN-D4": 189.3, "range": "33.1 kJ/mol, 16% of their mean size", "signs": "agree"}}]}], "rates": {"whole_spin": "singlet", "°C": [100, 200, 300, 400], "log10_rate_constant_cm3_per_molecule_and_s": {"ωB97M-V": [-19.4, -18.7, -18.1, -17.6], "PW6B95-D3(BJ)": [-17.4, -17.0, -16.7, -16.5], "PBE0-D3(BJ)": [-18.2, -17.7, -17.2, -16.9], "r²SCAN-D4": [-15.9, -15.8, -15.7, -15.6], "range": [3.5, 2.9, 2.4, 2.0]}, "ωB97M-V_log10_chance_per_collision": [-10.1, -9.3, -8.8, -8.4], "ωB97M-V_limited_at_300_°C_by": "a saddle", "ωB97M-V_tunnelling_factor_at_the_highest_saddle": [3.2, 2.0, 1.6, 1.4]}, "doubts": ["A single product has to lose its energy in collisions, so at a reactor's low pressure the rate can be far lower, or the product may fall apart in another way.", "Some of these results are doubtful; see the notes after them."], "notes_on_the_results": {"doubts": ["The rate is the singlet path's, which the reactants in their lowest spins can reach only by a change of spin. That crossing wasn't calculated, and can make it far slower.", "The product's values are for its lowest isomer, whose new ligands are 133° apart. The path may end in a higher isomer that has them side by side, and no way between the two was sought."]}, "run_times": ["search over shapes, conformers and spins, with the learned potential OrbMol-v2, 2 runs (6 to 22 atoms): 12 to 306 s each on 4 vCPUs (AMD EPYC).", "ωB97X-D3(BJ) relaxations and vibrations, and single points in four functionals, in PySCF (22 atoms): 5,531 s on 8 vCPUs (AMD EPYC).", "ωB97X-D3(BJ) relaxations and vibrations, and single points in four functionals, in PySCF (6 atoms): 31 s on 4 vCPUs (AMD EPYC).", "search over shapes, conformers and spins, with the learned potential OrbMol-v2 (28 atoms): 176 s on 16 vCPUs (AMD EPYC).", "ωB97X-D3(BJ) relaxations and vibrations, and single points in four functionals, in PySCF (28 atoms): 4,665 s on 16 vCPUs (AMD EPYC).", "search for a reaction's path, with the learned potential OrbMol-v2, 4 runs (28 atoms): 799 to 2,257 s each on 16 vCPUs (AMD EPYC, Intel Xeon).", "ωB97X-D3(BJ) saddle search and vibrations, and single points in four functionals, in PySCF, 2 runs (28 atoms): 2,514 to 17,214 s each on 16 vCPUs (AMD EPYC, Intel Xeon)."]}